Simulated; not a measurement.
{"material": "P6₃mc ZnO(10-10) on Pnma SrCaSn(100)", "family": "junctions of semiconductors and insulators", "design": {"substrate": "SrCaSn", "film": "ZnO", "fit": 1}, "method": "One abrupt interface between two stoichiometric slabs in vacuum, at 0 K, with the film strained to the substrate. Indices are on the axes of each space group's standard setting. Each crystal was relaxed beforehand in r²SCAN+rVV10 in VASP. The learned potential PET-MAD ranked its faces and endings, and with D3 chose the arrangement, and but for magnetic metals and some other magnets set the film's thinning and inner displacements and each slab's far face, which DFT holds as they are. r²SCAN+rVV10 in our DFT code (PAW, 480 eV, dipole correction) relaxed up to 6 Å on each side of the interface, and the same atoms of each slab alone, for up to three pairs of endings. The values are those of the pair with the highest work of separation less the cost of its two cuts, which is the potential's less what the bare slabs gain in DFT. Band edges are those of the unstrained bulk crystals in HSE06, plus any spin–orbit shift from r²SCAN in VASP, lined up by the atoms' potentials in each slab's middle, and followed to the interface along any field there.", "check_against_measurements": {"summary": "The valence offsets were compared with published measurements on 103 pairs, whatever face was measured, and the conduction offsets on 40, many of them derived from measured gaps. They were 0.91 and 0.93 eV off (root mean square). Half of the valence offsets were within 0.38 eV, but 19 missed by over 1 eV, and the worst by 3.9 eV. Sorted afterwards, those with a face that is said to be made neutral by a partly filled plane, or with a warning of a field, did no better than predicting no change, and those with a gap of over 6 eV were about 1.2 eV off. The work and the dipole are unchecked. About a fifth of the library was added after this comparison: most of its magnets, ordered alloys and semimetals, every crystal of over 24 atoms, and those with Pr, Nd or a noble gas.", "properties": {"valence offset": {"bar": "missed, with a mean error in a change of 0.92 eV, against a bar of 0.35 and 1.76 for predicting no change", "least_change_taken_as_resolved": "0.95 eV"}, "conduction offset": {"bar": "missed, with a mean error in a change of 0.70 eV, against a bar of 0.35 and 1.42 for predicting no change", "least_change_taken_as_resolved": "0.95 eV"}}}, "warnings": ["Nothing tests how far the two crystals would react in time, or whether this interface could be grown. Other faces, endings or oxygen contents can give very different values."], "caution": "Some of these results are doubtful; see the notes after them.", "substrate": {"formula": "SrCaSn", "space_group": "Pnma", "lattice_lengths_A": [8.417, 5.141, 9.607], "face": "(100)", "cells_in_the_ending": 1, "outer_planes_before_relaxing": "Sr, Ca at 1.1 Å, Sn₂ at 1.9 Å, Ca at 2.8 Å", "on_the_relaxed_bare_face": "each element's outermost atom lies at a depth of 0.0 Å for Sr, 0.6 Å for Ca and 1.3 Å for Sn", "hse06_gap_eV": 0.62, "r2scan_rvv10_gap_without_spin_orbit_coupling_eV": 0.57, "spin_orbit_coupling_included": true, "bare_ionisation_energy_eV": 2.39, "bare_electron_affinity_eV": 1.77}, "film": {"formula": "ZnO", "space_group": "P6_3mc", "lattice_lengths_A": [3.232, 3.232, 5.202], "face": "(10-10)", "cells_in_the_ending": 1, "outer_planes_before_relaxing": "ZnO, ZnO at 0.9 Å, ZnO at 2.8 Å", "on_the_relaxed_bare_face": "each element's outermost atom lies at a depth of 0.0 Å for O and 0.3 Å for Zn", "note": "The lattice lengths are the unstrained crystal's, and the bare levels the strained film's.", "hse06_gap_eV": 2.52, "r2scan_rvv10_gap_without_spin_orbit_coupling_eV": 1.19, "spin_orbit_coupling_included": true, "bare_ionisation_energy_eV": 7.12, "bare_electron_affinity_eV": 4.6}, "fit": "3 cells of ZnO(10-10) on 1 of SrCaSn(100), with [0001] along [010], in 49.4 Å² and 132 atoms; the film is strained by −0.9% and −1.2% in the plane and +1.2% along its normal", "values": {"valence_offset_eV": -2.8, "conduction_offset_eV": -0.9, "work_of_separation_J_per_m2": 1.65, "shortest_distance_across_A": 2.26, "interface_dipole_eV": 1.93, "alignment": "a broken gap (type III), with the lower conduction edge in ZnO and the higher valence edge in SrCaSn"}, "standard_errors": {"valence_offset_eV": 0.2, "conduction_offset_eV": 0.2, "interface_dipole_eV": 0.2}, "definitions": {"valence_offset_eV": "The film's valence edge less the substrate's.", "conduction_offset_eV": "The film's conduction edge less the substrate's.", "work_of_separation_J_per_m2": "The energy to part the interface into two relaxed slabs, with the film still strained.", "shortest_distance_across_A": "The shortest distance between an atom of the substrate and one of the film.", "interface_dipole_eV": "How far joining raises the film's levels against the substrate's, from where a common vacuum level puts them.", "standard_errors": "Rough allowances for tied endings, a field in a slab, charge in r²SCAN's bands or a semimetal's gap on the k-mesh. They aren't statistical, and leave out the method's own error."}, "search": ["the learned potential PET-MAD, with D3's dispersion, relaxed 32 placings, and has a work of separation of 1.74 J/m² for this one", "SrCaSn ends, before relaxing and in one cell of its face, in Sr, Ca at 1.1 Å, Sn₂ at 1.9 Å, Ca at 2.8 Å", "ZnO ends, before relaxing and in one cell of its face, in ZnO, ZnO at 0.9 Å, ZnO at 2.8 Å"], "other_endings": [], "bonding": "shortest distance across 2.26 Å (O–Ca, the film's atom first); contacts within 1.17 times their covalent radii and 0.7 Å of both atoms' shortest: O–Ca 4.0 per nm² at 2.26–2.60 Å, O–Sr 4.0 per nm² at 2.38–2.55 Å, Zn–Sn 2.0 per nm² at 2.74 Å, Zn–Sr 2.0 per nm² at 2.95 Å", "structure": {"cell_A": [[5.141, 0.0, 0.0], [0.0, 9.607, 0.0], [0.0, 0.0, 60.48]], "symbols": "Sr Ca Sn Sn Ca Sr Sr Ca Sn Sn Ca Sr Sr Ca Sn Sn Ca Sr Sr Ca Sn Sn Ca Sr Sr Ca Sn Sn Ca Sr Sr Ca Sn Sn Ca Sr Zn O Zn O Zn O Zn O Zn O Zn O Zn O Zn O Zn O Zn O Zn O Zn O Zn O Zn O Zn O Zn O Zn O Zn O Zn O Zn O Zn O Zn O Zn O Zn O Zn O Zn O Zn O Zn O Zn O Zn O Zn O Zn O Zn O Zn O Zn O Zn O Zn O Zn O Zn O Zn O Zn O Zn O Zn O Zn O Zn O Zn O Zn O Zn O", "substrate_atoms": 36, "positions_from_the_learned_potential_A": [[1.28, 7.88, 6.86], [1.28, 3.96, 7.5], [3.86, 5.95, 8.12], [1.28, 1.1, 8.71], [3.86, 9.06, 9.35], [3.86, 3.09, 10.32], [1.29, 6.58, 10.75], [1.28, 0.69, 11.86], [3.86, 8.55, 12.56], [1.29, 3.75, 12.8], [3.86, 5.48, 13.53], [3.86, 1.75, 14.6], [1.29, 7.86, 14.97], [1.29, 4.12, 16.04], [3.86, 5.86, 16.77], [1.29, 1.05, 17.01], [3.86, 8.93, 17.74], [3.86, 3.05, 18.81], [1.29, 6.56, 19.17], [1.29, 0.68, 20.25], [3.86, 8.55, 20.98], [1.29, 3.75, 21.21], [3.86, 5.48, 21.95], [3.86, 1.75, 23.02], [1.29, 7.86, 23.38], [1.29, 4.12, 24.46], [3.86, 5.86, 25.19], [1.29, 1.05, 25.42], [3.86, 8.9, 26.14], [3.85, 3.04, 27.28], [1.29, 6.45, 27.78], [1.28, 0.48, 28.65], [3.86, 8.38, 29.21], [1.27, 3.65, 29.74], [3.86, 5.5, 30.94], [3.8, 1.8, 31.02], [3.56, 6.83, 53.28], [1.75, 6.83, 53.62], [1.17, 8.43, 52.76], [4.36, 8.44, 52.63], [3.73, 8.43, 50.73], [1.78, 8.43, 50.81], [1.2, 6.83, 49.86], [4.36, 6.83, 49.82], [3.75, 6.83, 47.97], [1.77, 6.83, 47.97], [1.18, 8.43, 47.01], [4.35, 8.43, 47.0], [3.75, 8.43, 45.13], [1.77, 8.43, 45.14], [1.18, 6.82, 44.17], [4.35, 6.83, 44.17], [3.75, 6.83, 42.3], [1.77, 6.83, 42.3], [1.18, 8.43, 41.34], [4.35, 8.43, 41.33], [3.75, 8.43, 39.46], [1.77, 8.43, 39.47], [1.18, 6.82, 38.5], [4.35, 6.83, 38.5], [3.72, 6.85, 36.66], [1.74, 6.81, 36.6], [1.13, 5.2, 35.68], [4.31, 5.23, 35.69], [3.66, 8.41, 33.71], [1.69, 8.42, 33.78], [0.92, 6.8, 33.15], [4.2, 6.73, 32.82], [3.56, 0.43, 53.28], [1.75, 0.43, 53.62], [1.17, 2.03, 52.76], [4.36, 2.03, 52.63], [3.73, 2.03, 50.73], [1.78, 2.02, 50.81], [1.2, 0.42, 49.86], [4.36, 0.43, 49.82], [3.75, 0.42, 47.97], [1.77, 0.42, 47.97], [1.18, 2.02, 47.01], [4.35, 2.02, 47.0], [3.75, 2.02, 45.13], [1.77, 2.02, 45.14], [1.18, 0.42, 44.17], [4.35, 0.42, 44.17], [3.75, 0.42, 42.3], [1.77, 0.42, 42.3], [1.18, 2.02, 41.34], [4.35, 2.02, 41.33], [3.75, 2.02, 39.46], [1.77, 2.02, 39.47], [1.18, 0.42, 38.5], [4.35, 0.42, 38.5], [3.73, 0.4, 36.65], [1.75, 0.44, 36.59], [1.11, 8.43, 35.74], [4.29, 8.42, 35.6], [3.66, 2.17, 33.96], [1.69, 2.13, 33.74], [0.97, 0.47, 33.16], [4.22, 0.52, 32.98], [3.56, 3.63, 53.28], [1.75, 3.63, 53.62], [1.17, 5.23, 52.76], [4.36, 5.23, 52.63], [3.73, 5.23, 50.73], [1.78, 5.23, 50.81], [1.2, 3.62, 49.86], [4.36, 3.63, 49.82], [3.75, 3.62, 47.97], [1.77, 3.62, 47.97], [1.18, 5.22, 47.01], [4.35, 5.23, 47.0], [3.75, 5.22, 45.13], [1.77, 5.23, 45.14], [1.18, 3.62, 44.17], [4.35, 3.63, 44.17], [3.75, 3.62, 42.3], [1.77, 3.62, 42.3], [1.18, 5.22, 41.34], [4.35, 5.23, 41.33], [3.75, 5.22, 39.46], [1.77, 5.23, 39.47], [1.18, 3.62, 38.5], [4.35, 3.63, 38.5], [3.72, 3.64, 36.69], [1.76, 3.63, 36.62], [1.15, 2.06, 35.68], [4.33, 2.04, 35.74], [3.64, 5.14, 33.9], [1.67, 5.16, 33.75], [1.09, 3.66, 32.49], [4.2, 3.65, 32.73]], "relaxed_positions_A": [[1.28, 7.88, 6.86], [1.28, 3.96, 7.5], [3.86, 5.95, 8.12], [1.28, 1.1, 8.71], [3.86, 9.06, 9.35], [3.86, 3.09, 10.32], [1.29, 6.58, 10.75], [1.28, 0.69, 11.86], [3.86, 8.55, 12.56], [1.29, 3.75, 12.8], [3.86, 5.48, 13.53], [3.86, 1.75, 14.6], [1.29, 7.86, 14.97], [1.29, 4.12, 16.04], [3.86, 5.86, 16.77], [1.29, 1.05, 17.01], [3.86, 8.93, 17.74], [3.86, 3.05, 18.81], [1.29, 6.56, 19.17], [1.29, 0.68, 20.25], [3.86, 8.55, 20.98], [1.29, 3.75, 21.21], [3.86, 5.48, 21.95], [3.86, 1.75, 23.02], [1.29, 7.86, 23.38], [1.29, 4.12, 24.46], [3.86, 5.86, 25.19], [1.29, 1.05, 25.42], [3.85, 8.89, 26.13], [3.85, 3.05, 27.24], [1.27, 6.46, 27.78], [1.26, 0.48, 28.65], [3.83, 8.39, 29.25], [1.28, 3.64, 29.75], [3.86, 5.51, 30.94], [3.8, 1.79, 31.03], [3.54, 6.84, 53.28], [1.74, 6.84, 53.62], [1.16, 8.44, 52.77], [4.34, 8.44, 52.63], [3.72, 8.44, 50.73], [1.76, 8.43, 50.82], [1.18, 6.83, 49.86], [4.35, 6.84, 49.82], [3.73, 6.83, 47.97], [1.76, 6.83, 47.97], [1.16, 8.43, 47.01], [4.33, 8.43, 47.0], [3.73, 8.43, 45.13], [1.76, 8.43, 45.14], [1.16, 6.83, 44.17], [4.33, 6.83, 44.17], [3.73, 6.83, 42.3], [1.76, 6.83, 42.3], [1.16, 8.43, 41.34], [4.33, 8.43, 41.33], [3.73, 8.43, 39.47], [1.76, 8.43, 39.47], [1.16, 6.83, 38.51], [4.33, 6.83, 38.5], [3.72, 6.86, 36.64], [1.74, 6.81, 36.61], [1.13, 5.21, 35.66], [4.31, 5.23, 35.7], [3.68, 8.41, 33.67], [1.7, 8.42, 33.78], [0.96, 6.81, 33.06], [4.22, 6.72, 32.82], [3.54, 0.43, 53.28], [1.74, 0.43, 53.62], [1.16, 2.03, 52.77], [4.34, 2.04, 52.63], [3.72, 2.03, 50.73], [1.76, 2.03, 50.82], [1.18, 0.43, 49.86], [4.35, 0.43, 49.82], [3.73, 0.43, 47.97], [1.76, 0.43, 47.97], [1.16, 2.03, 47.01], [4.33, 2.03, 47.0], [3.73, 2.03, 45.13], [1.76, 2.03, 45.14], [1.16, 0.43, 44.17], [4.33, 0.43, 44.17], [3.73, 0.43, 42.3], [1.76, 0.43, 42.3], [1.16, 2.03, 41.34], [4.33, 2.03, 41.33], [3.73, 2.03, 39.47], [1.76, 2.03, 39.47], [1.16, 0.43, 38.51], [4.33, 0.43, 38.5], [3.73, 0.39, 36.63], [1.75, 0.44, 36.6], [1.12, 8.43, 35.72], [4.29, 8.42, 35.6], [3.67, 2.18, 33.95], [1.71, 2.14, 33.74], [1.0, 0.46, 33.13], [4.25, 0.53, 32.99], [3.54, 3.64, 53.28], [1.74, 3.63, 53.62], [1.16, 5.24, 52.77], [4.34, 5.24, 52.63], [3.72, 5.23, 50.73], [1.76, 5.23, 50.82], [1.18, 3.63, 49.86], [4.35, 3.63, 49.82], [3.73, 3.63, 47.97], [1.76, 3.63, 47.97], [1.16, 5.23, 47.01], [4.33, 5.23, 47.0], [3.73, 5.23, 45.13], [1.76, 5.23, 45.14], [1.16, 3.63, 44.17], [4.33, 3.63, 44.17], [3.73, 3.63, 42.3], [1.76, 3.63, 42.3], [1.16, 5.23, 41.34], [4.33, 5.23, 41.33], [3.73, 5.23, 39.47], [1.76, 5.23, 39.47], [1.16, 3.63, 38.51], [4.33, 3.63, 38.5], [3.71, 3.65, 36.68], [1.75, 3.64, 36.63], [1.15, 2.06, 35.66], [4.33, 2.05, 35.74], [3.65, 5.14, 33.89], [1.68, 5.16, 33.74], [1.09, 3.66, 32.48], [4.21, 3.66, 32.73]], "largest_force_eV_per_A": 0.057}, "notes_on_the_results": {"warnings": ["The slab of ZnO carries a field, by which its levels are put 0.13 eV lower at the interface than in its middle. The values are less sure for that.", "In r²SCAN's narrower gaps the two crystals' bands overlap, so charge that passes between them may make the offsets too small."]}, "run_times": ["structure search with the learned potential PET-MAD and D3 (132 atoms): 282 s on 16 vCPUs (AMD EPYC).", "r²SCAN+rVV10 potentials and edges of a bulk crystal in our DFT code, 2 runs (4 to 12 atoms): 4 to 11 s each on 16 vCPUs (AMD EPYC).", "HSE06 band edges of a bulk crystal in our DFT code, 2 runs (4 to 12 atoms): 13 to 14 s each on 16 vCPUs (AMD EPYC, Intel Xeon).", "r²SCAN+rVV10 relaxation of a slab in our DFT code, 3 runs (36 to 132 atoms): 57 to 438 s each on 16 vCPUs (AMD EPYC, Intel Xeon).", "r²SCAN+rVV10 single point of a slab in our DFT code, 3 runs (36 to 132 atoms): 16 to 166 s each on 16 vCPUs (AMD EPYC, Intel Xeon)."]}